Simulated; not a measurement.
{"formula": "Ca4SiI4", "space_group": "C2/m", "property": "Bader charges", "method": {"name": "r²SCAN+rVV10, with Bader's analysis of the density", "program": "our DFT code", "known_error": "In our tests on over 100 crystals, our DFT code's and VASP's mean charges of an element differed by 0.01 e in the median, and by about 0.3 e at most, in perchlorates, where our DFT code's match a calculation with all the electrons."}, "notes": ["A Bader charge is not an oxidation state: in a salt it's usually smaller, and in an alloy it also counts how the atoms share the space.", "Our own script averages the atoms' charges, and gives any maximum of the density on a bond between two like atoms of a non-metal or metalloid to those atoms.", "The values leave out spin–orbit coupling."], "caution": "The crystal's structure or ground state is in some doubt; see the notes after the results.", "structure": {"cell": {"a": 14.935, "b": 4.445, "c": 10.884, "beta": 120.13}, "sites": [["Ca", "4i", 0.1799, 0, 0.2742], ["Ca", "4i", 0.4183, 0, 0.0866], ["Si", "2a", 0, 0, 0], ["I", "4i", 0.1916, 0, 0.7949], ["I", "4i", 0.3919, 0, 0.5833]], "relaxed_in": "r²SCAN+rVV10", "starting_structure": "a guess, made by putting other elements into another crystal's structure, and relaxing or resizing it with learned potentials"}, "values": {"mean_charges_e": {"Ca": 1.43, "Si": -2.42, "I": -0.83}, "mean_basin_volumes_Å3": {"Ca": 15.3, "Si": 47.0, "I": 50.7}}, "ground_state": {"method": "r²SCAN+rVV10", "program": "our DFT code", "energy_above_hull_meV_per_atom": 0, "magnetic_order": "none"}, "notes_on_the_results": {"notes": ["The remaining notes are on the crystal's structure and ground state.", "At its size, the gap in r²SCAN+rVV10 is typically 20 to 40% too narrow, by our tests, and can be under half the real one."]}, "run_times": {"this_property": ["Our DFT code, r²SCAN+rVV10 single point with Bader charges (9 atoms, 144 k-points): 9 s on 16 vCPUs (AMD EPYC)."]}}